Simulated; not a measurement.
{"formula": "GdBi3V4O16", "space_group": "C222", "property": "band gap", "method": {"name": "HSE06, without phonons or spin–orbit coupling, but for the values that name the coupling", "program": "dft", "known_error": "In our tests on 25 oxides of early transition metals to which it gave 2 to 4 eV, HSE06 missed the measured gap, mostly an edge of absorption, by 0.4 eV on average, and was usually too wide."}, "notes": ["Whether the gap is direct is left open, since the calculated cell is nearly 2 copies of a smaller one, whose bands it folds together.", "That is with the moments along c, and is only an estimate, since a magnet's band edges may be other states in the two methods.", "The remaining notes are on the crystal's structure and ground state.", "r²SCAN can choose the wrong magnetic order, or give one to a crystal that really has none."], "caution": "The crystal's structure or ground state is in some doubt; see the notes after the results.", "structure": {"cell": {"a": 6.415, "b": 10.296, "c": 10.304}, "sites": [["Gd", "2a", 0, 0, 0], ["Bi", "2c", 0.5, 0, 0.5], ["Bi", "4k", 0.25, 0.25, 0.2486], ["V", "2b", 0, 0.5, 0], ["V", "2d", 0, 0, 0.5], ["V", "4k", 0.25, 0.25, 0.7529], ["O", "8l", 0.081, 0.1585, 0.8435], ["O", "8l", 0.081, 0.3407, 0.6616], ["O", "8l", 0.1696, 0.0908, 0.4093], ["O", "8l", 0.1722, 0.4103, 0.0897]], "relaxed_in": "r²SCAN", "starting_structure": "a guess, made by putting other elements into another crystal's structure, and relaxing or resizing it with learned potentials"}, "values": {"band_gap_eV": 3.96, "gap_type": null, "least_direct_gap_eV": null, "band_gap_with_spin_orbit_eV": 3.76}, "ground_state": {"method": "r²SCAN", "program": "dft", "energy_above_hull_meV_per_atom": 2, "band_gap_eV": 3.05, "band_gap_with_spin_orbit_eV": 2.84, "magnetic_order": "ferromagnetic", "kind_of_order_is_decided_in_this_method": false}, "notes_on_the_results": {"notes": ["The gap with spin–orbit coupling is HSE06's, less the 0.20 eV that the coupling takes from the gap in r²SCAN on this structure.", "The remaining notes are on the crystal's structure and ground state.", "The magnetic order is undecided, since the lowest states are too close to rank with confidence."]}, "run_times": {"this_property": ["HSE06 single point with band energies (24 atoms, 18 k-points, bands at 6 k-points, spin-polarised): 2.8 min on 16 vCPUs (Intel Xeon)."]}}